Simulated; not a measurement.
{"series": "Adsorption of N2 on layered materials", "what_changes": "the material", "about": "These values are gathered from the members' own records, and the series may have further members that aren't given here. A pair of members is compared in the methods that have both. The methods disagree on it if two put it in opposite orders, each by more than any stated margin, and it's otherwise too close to tell if one is within that margin. Signs are counted likewise. A percentage is null where the mean size is within the margin. Agreement between methods doesn't show that they're right.", "quantities": [{"quantity": "adsorption energy, in eV", "methods_and_checks": ["Plane-wave PAW DFT, with one adsorbate in a periodic slab's cell. A learned potential proposed the poses, r²SCAN+rVV10 relaxed the best, and the other functionals took its lowest structure, which they relaxed again on metals and left as it was elsewhere, so another form may be lower in them. Each value is for the lowest structure found in which the adsorbate stays whole, counted from the clean slab and the free adsorbate, and is negative for binding. A member that reacted in every start, or in effect in its lowest structure, is missing. Reactions weren't searched for and no barrier was calculated, so a member with no remark on a lower product may be only metastable too. Members can also differ in their cell, as each one's coverage shows, and unlike surfaces in their slab's thickness and in how fully they're ended."], "members": [{"member": "a free sheet of graphene", "note": "0.8 per nm²; no bond to the surface", "r²SCAN+rVV10": -0.12, "rev-vdW-DF2": -0.11, "RPBE-D3": -0.12}, {"member": "a free monolayer of h-BN", "note": "0.7 per nm²; no bond to the surface; its class is unchecked against measurements", "r²SCAN+rVV10": -0.11, "rev-vdW-DF2": -0.1, "RPBE-D3": -0.11, "HSE06-D3": -0.11, "ωB97M-V": -0.12}, {"member": "a free monolayer of MoS₂", "note": "0.7 per nm²; no bond to the surface; its class is unchecked against measurements", "r²SCAN+rVV10": -0.09, "rev-vdW-DF2": -0.09, "RPBE-D3": -0.11, "HSE06-D3": -0.14, "ωB97M-V": -0.11}, {"member": "a free monolayer of WS₂", "note": "0.7 per nm²; no bond to the surface; its class is unchecked against measurements", "r²SCAN+rVV10": -0.09, "rev-vdW-DF2": -0.09, "RPBE-D3": -0.12, "HSE06-D3": -0.15, "ωB97M-V": -0.11}], "agreement": {"margin": 0.05, "all methods": {"on_each_member's_sign": {"agree": 4, "disagree": 0}, "on_each_pair's_order": {"agree": 0, "disagree": 0, "too_close_to_tell": 6}}, "rev-vdW-DF2 against r²SCAN+rVV10": {"on_each_member's_sign": {"agree": 4, "disagree": 0}, "on_each_pair's_order": {"agree": 0, "disagree": 0, "too_close_to_tell": 6}, "mean_difference": 0.005, "mean_absolute_difference_as_percent_of_the_mean_size": 4.9, "mean_absolute_difference_in_changes_between_members_as_percent_of_their_mean_size": null}, "RPBE-D3 against r²SCAN+rVV10": {"on_each_member's_sign": {"agree": 4, "disagree": 0}, "on_each_pair's_order": {"agree": 0, "disagree": 0, "too_close_to_tell": 6}, "mean_difference": -0.0125, "mean_absolute_difference_as_percent_of_the_mean_size": 12.2, "mean_absolute_difference_in_changes_between_members_as_percent_of_their_mean_size": null}, "HSE06-D3 against r²SCAN+rVV10": {"on_each_member's_sign": {"agree": 3, "disagree": 0}, "on_each_pair's_order": {"agree": 0, "disagree": 0, "too_close_to_tell": 3}, "mean_difference": -0.0367, "mean_absolute_difference_as_percent_of_the_mean_size": 37.9, "mean_absolute_difference_in_changes_between_members_as_percent_of_their_mean_size": null}, "ωB97M-V against r²SCAN+rVV10": {"on_each_member's_sign": {"agree": 3, "disagree": 0}, "on_each_pair's_order": {"agree": 0, "disagree": 0, "too_close_to_tell": 3}, "mean_difference": -0.0167, "mean_absolute_difference_as_percent_of_the_mean_size": 17.2, "mean_absolute_difference_in_changes_between_members_as_percent_of_their_mean_size": null}}}]}